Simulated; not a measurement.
{"formula": "PdPTe", "space_group": "Pbcn", "property": "electric field gradients and quadrupole couplings", "method": {"name": "r²SCAN+rVV10", "program": "dft", "known_error": "In our tests on 74 crystals, 83 quadrupole couplings of various elements lay typically 10% from the measured ones, and within 25% four times in five, though small ones can be far off."}, "notes": ["The gradients are for atoms at rest. Vzz is the tensor's principal value of largest size.", "Spin–orbit coupling is left out, which can move the gradients at and beside Te. In our tests it moved some heavy elements' by next to nothing, and Bi's in Bi₂Se₃ by over half.", "The remaining notes are on the crystal's structure and ground state.", "Without spin–orbit coupling, a narrow gap in r²SCAN+rVV10 of a compound of Sb, Te, Hg or Tl can be too wide as well as too narrow."], "caution": "Some of these results are doubtful; see the notes after them.", "values": {"sites": {"Pd": {"Vzz_1e21_V_per_m2": null}, "P": {"Vzz_1e21_V_per_m2": -6.8, "asymmetry": 0.97, "Vzz_axis": "at 84° to its shortest bond (to P)"}, "Te": {"Vzz_1e21_V_per_m2": 41.1, "asymmetry": 0.82}}}, "structure": {"cell": {"a": 14.175, "b": 6.101, "c": 6.16}, "sites": [["Pd", "8d", 0.1042, 0.2317, 0.1441], ["P", "8d", 0.0753, 0.1144, 0.7884], ["Te", "8d", 0.1563, 0.3698, 0.5266]], "relaxed_in": "r²SCAN+rVV10", "starting_structure": "a guess, made by putting other elements into another crystal's structure, and relaxing or resizing it with learned potentials"}, "ground_state": {"method": "r²SCAN+rVV10", "program": "dft", "energy_above_hull_meV_per_atom": 87, "magnetic_order": "none"}, "notes_on_the_results": {"notes": ["In 10²¹ V/m², Vzz comes out as −2.25 (asymmetry 0.83) at Pd. That isn't given as a value, since it's what is left of large parts that cancel, on which our codes have disagreed.", "By Löwdin's projections, P's p orbital along the axis of Vzz holds 1.34 electrons, and the two across it 1.05 each on average. These counts move charge from anions to cations, so they compare only between sites with like neighbours, and to about 0.03 electron. In our tests such counts followed large changes of a gradient, but not always those of about 10%.", "Where the asymmetry is near 1, Vzz's sign and axis say little.", "The remaining notes are on the crystal's structure and ground state.", "Learned potentials relaxed some other structures of this formula and put them higher, and DFT didn't calculate them, so one may still be lower."]}, "run_times": {"this_property": ["r²SCAN+rVV10 single point with electric field gradients (24 atoms, 72 k-points): 24 s on 16 vCPUs (Intel Xeon).", "r²SCAN+rVV10 single point (24 atoms, 72 k-points): 33 s on 16 vCPUs (Intel Xeon).", "Together these used 15 vCPU-minutes."]}}